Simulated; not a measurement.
{"material": "Pm-3m ScPt(111) on Pa-3 RuS₂(100)", "family": "metals on semiconductors and insulators", "design": {"substrate": "RuS2", "film": "ScPt", "fit": 1}, "method": "One abrupt interface between two stoichiometric slabs in vacuum, at 0 K, with the film strained to the substrate. Indices are on the axes of each space group's standard setting. Each crystal was relaxed beforehand in r²SCAN+rVV10 in VASP. The learned potential PET-MAD ranked its faces and endings, and with D3 chose the arrangement, and but for magnetic metals and some other magnets set the film's thinning and inner displacements and each slab's far face, which DFT holds as they are. r²SCAN+rVV10 in our DFT code (PAW, 480 eV, dipole correction) relaxed up to 6 Å on each side of the interface, and the same atoms of each slab alone, for up to three pairs of endings. The values are those of the pair with the highest work of separation less the cost of its two cuts, which is the potential's less what the bare slabs gain in DFT. Band edges are those of the unstrained bulk crystals in HSE06, plus any spin–orbit shift from r²SCAN in VASP, lined up by the atoms' potentials in each slab's middle, and followed to the interface along any field there.", "check_against_measurements": {"summary": "The barriers were compared with published measurements on 249 pairs, whatever face was measured and with a pair's two barriers related by its measured gap, and were 0.45 eV off for electrons and 0.53 for holes (root mean square), with the largest misses on wide gaps. Their differences between two substrates under one metal beat predicting none, though for electrons only narrowly without the gaps of over 5 eV, but those between two metals on one substrate didn't: they were 0.44 eV off against 0.38, though 70% of those measured at 0.2 eV or more had the right sign. The works were compared with those of 62 pairs, mostly from liquid drops on ceramics or glass and then raised by 28% (the median by which the solid metals' calculated surface energies exceed their liquids' measured surface tensions), and were 0.76 J/m² too high on average, most of all on nitrides, SiC and diamond, and their differences were worse than predicting none (1.04 against 0.54 J/m²). The dipole is unchecked. Where two metals' barriers were calculated to differ by 0.65 eV or more, the measured difference was typically a third of that, so a ranking of metals is the calculation's, and may not hold in real contacts. The 25 electron barriers that were calculated at 0.6 eV or less, with 1.5 eV or more for holes, were 0.5 eV too low on average. About a fifth of the library was added after this comparison: most of its magnets, ordered alloys and semimetals, every crystal of over 24 atoms, and those with Pr, Nd or a noble gas. Eleven electron barriers with those metals, seven of them Cr's, were then 0.77 eV off, or 0.43 without Cr on BN, which was 2.2 eV too low. Three more were stopped unfinished.", "properties": {"electron barrier": {"bar": "missed, with an error in a change of substrate of 0.63 eV, against a bar of 0.40 and 1.31 for predicting no change", "least_change_taken_as_resolved": "0.65 eV"}, "hole barrier": {"bar": "missed, with an error in a change of substrate of 0.80 eV, against a bar of 0.40 and 1.71 for predicting no change", "least_change_taken_as_resolved": "0.8 eV"}}, "failed": {"a barrier's change between two metals on one substrate": "an error of 0.44 eV, against a bar of 0.40 and 0.38 for predicting no change", "work of separation": "an error in a change of 1.04 J/m², against a bar of 0.45 and 0.54 for predicting no change"}}, "known_limit": "Against measurements of liquid metals on crystals with a gap, this method's works of separation did worse than predicting no change. They are those of ideal, clean faces, and can be many times the measured ones, above all on diamond, SiC and nitrides.", "warnings": ["Nothing tests how far the two crystals would react in time, or whether this interface could be grown. Other faces, endings or oxygen contents can give very different values."], "caution": "Some of these results are doubtful; see the notes after them.", "substrate": {"formula": "RuS2", "space_group": "Pa-3", "lattice_lengths_A": [5.618, 5.618, 5.618], "face": "(100)", "cells_in_the_ending": 1, "outer_planes_before_relaxing": "S₂, Ru₂ at 0.6 Å, S₂ at 1.3 Å, S₂ at 2.8 Å", "on_the_relaxed_bare_face": "each element's outermost atom lies at a depth of 0.0 Å for S and 0.7 Å for Ru", "hse06_gap_eV": 1.75, "r2scan_rvv10_gap_without_spin_orbit_coupling_eV": 0.89, "spin_orbit_coupling_included": true, "bare_ionisation_energy_eV": 6.11, "bare_electron_affinity_eV": 4.36}, "film": {"formula": "ScPt", "space_group": "Pm-3m", "lattice_lengths_A": [3.282, 3.282, 3.282], "face": "(111)", "cells_in_the_ending": 1, "outer_planes_before_relaxing": "Sc, Pt at 0.9 Å, Sc at 1.9 Å, Pt at 2.8 Å", "on_the_relaxed_bare_face": "each element's outermost atom lies at a depth of 0.0 Å for Sc and 0.9 Å for Pt", "note": "The lattice lengths are the unstrained crystal's, and the bare levels the strained film's.", "bare_work_function_eV": 2.76}, "fit": "5 cells of ScPt(111) on 3 of RuS₂(100), with [1-21] along [011], in 94.7 Å² and 214 atoms; the film is strained by +2.7% and −1.2% in the plane and −0.4% along its normal", "values": {"electron_barrier_eV": 0.29, "hole_barrier_eV": 1.46, "work_of_separation_J_per_m2": 2.56, "shortest_distance_across_A": 2.34, "interface_dipole_eV": -1.89}, "standard_errors": {"electron_barrier_eV": 0.2, "hole_barrier_eV": 0.2, "interface_dipole_eV": 0.2}, "definitions": {"electron_barrier_eV": "The substrate's conduction edge less the Fermi level.", "hole_barrier_eV": "The Fermi level less the substrate's valence edge.", "work_of_separation_J_per_m2": "The energy to part the interface into two relaxed slabs, with the film still strained.", "shortest_distance_across_A": "The shortest distance between an atom of the substrate and one of the film.", "interface_dipole_eV": "How far joining raises the film's levels against the substrate's, from where a common vacuum level puts them.", "standard_errors": "Rough allowances for tied endings, a field in a slab, charge in r²SCAN's bands or a semimetal's gap on the k-mesh. They aren't statistical, and leave out the method's own error."}, "search": ["the learned potential PET-MAD, with D3's dispersion, relaxed 32 placings of 2 pairs of endings, and has a work of separation of 2.77 J/m² for this one", "RuS₂ ends, before relaxing and in one cell of its face, in S₂, Ru₂ at 0.6 Å, S₂ at 1.3 Å, S₂ at 2.8 Å", "ScPt ends, before relaxing and in one cell of its face, in Sc, Pt at 0.9 Å, Sc at 1.9 Å, Pt at 2.8 Å"], "other_endings": ["in the same DFT with ScPt ending in Pt, Sc at 0.9 Å, Pt at 1.9 Å, Sc at 2.8 Å, which ranks 0.65 J/m² behind: electron barrier 0.14 eV, hole barrier 1.61 eV, dipole −0.16 eV and work of separation 1.92 J/m², with a bare work function of 4.34 eV for ScPt and Pt–S nearest across (its joined cell's furthest atom, of Pt, moved 0.64 Å; less sure, for charge in r²SCAN's own bands)"], "bonding": "shortest distance across 2.34 Å (Sc–S, the film's atom first); contacts within 1.17 times their covalent radii and 0.7 Å of both atoms' shortest: Sc–S 23.2 per nm² at 2.34–2.89 Å, Pt–S 5.3 per nm² at 2.35–2.80 Å, Sc–Ru 8.4 per nm² at 2.62–3.01 Å, Pt–Ru 4.2 per nm² at 2.94–3.18 Å", "structure": {"cell_A": [[5.618, 5.618, 0.0], [-11.236, 5.618, 0.0], [0.0, 0.0, 48.0]], "symbols": "S S Ru Ru S S S S Ru Ru S S S S Ru Ru S S S S Ru Ru S S S S Ru Ru S S S S Ru Ru S S S S Ru Ru S S S S Ru Ru S S S S Ru Ru S S S S Ru Ru S S S S Ru Ru S S S S Ru Ru S S S S Ru Ru S S S S Ru Ru S S S S Ru Ru S S S S Ru Ru S S S S Ru Ru S S S S Ru Ru S S S S Ru Ru S S S S Ru Ru S S S S Ru Ru S S S S Ru Ru S S S S Ru Ru S S S S Ru Ru S S Pt Sc Pt Sc Pt Sc Pt Sc Pt Sc Pt Sc Pt Sc Pt Sc Pt Sc Pt Sc Pt Sc Pt Sc Pt Sc Pt Sc Pt Sc Pt Sc Pt Sc Pt Sc Pt Sc Pt Sc Pt Sc Pt Sc Pt Sc Pt Sc Pt Sc Pt Sc Pt Sc Pt Sc Pt Sc Pt Sc Pt Sc Pt Sc Pt Sc Pt Sc Pt Sc", "substrate_atoms": 144, "positions_from_the_learned_potential_A": [[-2.18, 8.99, 7.0], [-0.63, 6.18, 7.0], [-5.65, 8.31, 7.7], [-2.77, 5.5, 7.7], [-3.44, 7.72, 8.21], [-4.99, 10.53, 8.21], [-7.8, 4.97, 9.78], [-0.62, 7.77, 9.77], [-5.63, 5.61, 10.41], [-2.79, 8.42, 10.42], [-3.45, 6.25, 11.06], [-4.98, 9.06, 11.05], [-2.18, 9.06, 12.6], [-0.63, 6.25, 12.6], [-5.62, 8.43, 13.23], [-2.81, 5.62, 13.23], [-3.44, 7.8, 13.86], [-4.99, 10.61, 13.86], [-7.8, 4.99, 15.41], [-0.63, 7.8, 15.41], [-5.62, 5.62, 16.04], [-2.81, 8.43, 16.04], [-3.44, 6.25, 16.66], [-4.99, 9.06, 16.66], [-2.18, 9.06, 18.22], [-0.63, 6.25, 18.22], [-5.62, 8.43, 18.84], [-2.81, 5.62, 18.84], [-3.44, 7.8, 19.47], [-4.99, 10.61, 19.47], [-7.8, 4.99, 21.03], [-0.63, 7.8, 21.03], [-5.62, 5.62, 21.65], [-2.81, 8.43, 21.65], [-3.44, 6.25, 22.28], [-4.99, 9.06, 22.28], [-2.18, 9.06, 23.82], [-0.63, 6.24, 23.86], [-5.61, 8.42, 24.42], [-2.82, 5.6, 24.47], [-3.47, 7.78, 25.07], [-4.92, 10.58, 24.97], [-7.72, 5.0, 26.6], [-0.88, 7.81, 26.62], [-5.61, 5.62, 27.31], [-3.1, 8.65, 27.18], [-3.81, 6.8, 28.36], [-5.48, 10.38, 29.24], [-7.79, 8.99, 7.0], [-6.25, 6.18, 7.0], [-0.03, 2.7, 7.7], [-8.39, 5.5, 7.7], [-9.06, 7.72, 8.21], [0.63, 4.91, 8.21], [3.43, 4.97, 9.78], [-6.24, 7.77, 9.77], [5.61, 5.61, 10.41], [-8.41, 8.42, 10.42], [-9.07, 6.25, 11.06], [0.64, 3.44, 11.05], [3.44, 3.44, 12.6], [-6.25, 6.25, 12.6], [0.0, 2.81, 13.23], [-8.43, 5.62, 13.23], [2.18, 2.18, 13.86], [0.63, 4.99, 13.86], [3.44, 4.99, 15.41], [-6.25, 7.8, 15.41], [0.0, 0.0, 16.04], [2.81, 2.81, 16.04], [-9.06, 6.25, 16.66], [0.63, 3.44, 16.66], [3.44, 3.44, 18.22], [-6.25, 6.25, 18.22], [0.0, 2.81, 18.84], [-8.43, 5.62, 18.84], [2.18, 2.18, 19.47], [0.63, 4.99, 19.47], [3.44, 4.99, 21.03], [-6.25, 7.8, 21.03], [0.0, 0.0, 21.65], [2.81, 2.81, 21.65], [-9.06, 6.25, 22.28], [0.63, 3.44, 22.28], [3.43, 3.44, 23.82], [-6.22, 6.24, 23.83], [0.01, 2.79, 24.49], [-8.39, 5.64, 24.44], [2.17, 2.19, 25.12], [0.64, 4.99, 25.19], [3.57, 4.89, 26.51], [-6.27, 7.76, 26.6], [-5.45, 11.01, 27.1], [-8.39, 8.42, 27.31], [-8.81, 6.31, 27.97], [1.05, 4.01, 28.41], [-2.18, 3.38, 7.0], [-0.63, 0.56, 7.0], [-0.03, 8.31, 7.7], [2.85, 5.5, 7.7], [-3.44, 2.1, 8.21], [-4.99, 4.91, 8.21], [-2.18, 4.97, 9.78], [-0.62, 2.16, 9.77], [-0.01, 5.61, 10.41], [-2.79, 2.8, 10.42], [2.17, 6.25, 11.06], [-4.98, 3.44, 11.05], [-2.18, 3.44, 12.6], [-0.63, 0.63, 12.6], [-0.0, 8.43, 13.23], [2.81, 5.62, 13.23], [-3.44, 2.18, 13.86], [-4.99, 4.99, 13.86], [-2.18, 4.99, 15.41], [-0.63, 2.18, 15.41], [0.0, 5.62, 16.04], [-2.81, 2.81, 16.04], [2.18, 6.25, 16.66], [-4.99, 3.44, 16.66], [-2.18, 3.44, 18.22], [-0.63, 0.63, 18.22], [-0.0, 8.43, 18.84], [2.81, 5.62, 18.84], [-3.44, 2.18, 19.47], [-4.99, 4.99, 19.47], [-2.18, 4.99, 21.03], [-0.63, 2.18, 21.03], [0.0, 5.62, 21.65], [-2.81, 2.81, 21.65], [2.18, 6.25, 22.28], [-4.99, 3.44, 22.28], [-2.19, 3.41, 23.85], [-0.63, 0.64, 23.8], [-0.03, 8.44, 24.5], [2.8, 5.62, 24.45], [-3.47, 2.15, 25.19], [-4.97, 4.98, 25.16], [-2.08, 4.81, 26.55], [-0.59, 1.96, 26.64], [-0.11, 5.75, 27.33], [-2.68, 2.63, 27.37], [1.48, 6.88, 28.54], [-4.45, 3.92, 28.38], [-1.59, 2.06, 41.0], [1.0, 1.28, 40.54], [4.75, 5.04, 39.36], [-1.63, 2.02, 38.52], [0.98, 1.27, 37.66], [4.72, 5.0, 36.65], [-1.66, 1.99, 35.73], [0.96, 1.24, 34.79], [4.77, 4.94, 34.03], [-1.68, 2.07, 33.03], [0.86, 1.52, 32.03], [4.76, 5.06, 31.42], [-1.7, 2.19, 30.39], [0.38, 1.73, 28.92], [-4.96, 5.43, 41.0], [-2.37, 4.66, 40.54], [-4.24, 2.79, 39.36], [-5.0, 5.39, 38.52], [-2.39, 4.64, 37.66], [-4.27, 2.76, 36.65], [-5.04, 5.36, 35.73], [-2.41, 4.61, 34.79], [-4.33, 2.8, 33.66], [-5.14, 5.3, 32.9], [-2.4, 4.57, 31.99], [-4.27, 2.75, 30.75], [-5.6, 5.48, 30.24], [-2.16, 4.76, 28.97], [-0.47, 6.56, 41.0], [2.12, 5.78, 40.54], [0.26, 3.91, 39.36], [-0.51, 6.52, 38.52], [2.11, 5.77, 37.66], [0.23, 3.88, 36.65], [-0.54, 6.48, 35.73], [2.08, 5.73, 34.79], [0.2, 3.97, 33.81], [-0.57, 6.55, 32.96], [2.12, 5.83, 32.05], [0.29, 4.06, 30.98], [-0.71, 6.57, 30.34], [3.27, 5.37, 28.82], [2.9, 3.19, 41.0], [-5.74, 8.03, 40.54], [-7.61, 6.16, 39.36], [2.86, 3.15, 38.52], [-5.76, 8.01, 37.66], [-7.64, 6.13, 36.65], [2.83, 3.11, 35.73], [-5.78, 7.98, 34.79], [-7.74, 6.01, 33.77], [2.84, 3.11, 33.01], [-5.92, 7.84, 31.97], [-8.02, 6.08, 30.87], [2.83, 3.1, 30.38], [-6.02, 7.96, 29.03], [-3.84, 9.93, 41.0], [-6.87, 3.53, 40.54], [-3.11, 7.28, 39.36], [-3.88, 9.89, 38.52], [-6.88, 3.52, 37.66], [-3.14, 7.25, 36.65], [-3.91, 9.85, 35.73], [-6.91, 3.48, 34.79], [-3.2, 7.16, 33.8], [-3.9, 9.71, 32.92], [-1.35, 9.04, 31.86], [-3.28, 7.01, 30.99], [-3.58, 9.41, 30.15], [-1.17, 8.87, 28.85]], "relaxed_positions_A": [[-2.18, 8.99, 7.0], [-0.63, 6.18, 7.0], [-5.65, 8.31, 7.7], [-2.77, 5.5, 7.7], [-3.44, 7.72, 8.21], [-4.99, 10.53, 8.21], [-7.8, 4.97, 9.78], [-0.62, 7.77, 9.77], [-5.63, 5.61, 10.41], [-2.79, 8.42, 10.42], [-3.45, 6.25, 11.06], [-4.98, 9.06, 11.05], [-2.18, 9.06, 12.6], [-0.63, 6.25, 12.6], [-5.62, 8.43, 13.23], [-2.81, 5.62, 13.23], [-3.44, 7.8, 13.86], [-4.99, 10.61, 13.86], [-7.8, 4.99, 15.41], [-0.63, 7.8, 15.41], [-5.62, 5.62, 16.04], [-2.81, 8.43, 16.04], [-3.44, 6.25, 16.66], [-4.99, 9.06, 16.66], [-2.18, 9.06, 18.22], [-0.63, 6.25, 18.22], [-5.62, 8.43, 18.84], [-2.81, 5.62, 18.84], [-3.44, 7.8, 19.47], [-4.99, 10.61, 19.47], [-7.8, 4.99, 21.03], [-0.63, 7.8, 21.03], [-5.62, 5.62, 21.65], [-2.81, 8.43, 21.65], [-3.44, 6.25, 22.28], [-4.99, 9.06, 22.28], [-2.16, 9.06, 23.79], [-0.63, 6.24, 23.85], [-5.59, 8.42, 24.42], [-2.81, 5.59, 24.46], [-3.45, 7.75, 25.04], [-4.93, 10.59, 24.96], [-7.73, 4.96, 26.58], [-0.9, 7.79, 26.67], [-5.64, 5.61, 27.34], [-3.14, 8.57, 27.12], [-3.81, 6.76, 28.3], [-5.55, 10.38, 29.25], [-7.79, 8.99, 7.0], [-6.25, 6.18, 7.0], [-0.03, 2.7, 7.7], [-8.39, 5.5, 7.7], [-9.06, 7.72, 8.21], [0.63, 4.91, 8.21], [3.43, 4.97, 9.78], [-6.24, 7.77, 9.77], [5.61, 5.61, 10.41], [-8.41, 8.42, 10.42], [-9.07, 6.25, 11.06], [0.64, 3.44, 11.05], [3.44, 3.44, 12.6], [-6.25, 6.25, 12.6], [0.0, 2.81, 13.23], [-8.43, 5.62, 13.23], [2.18, 2.18, 13.86], [0.63, 4.99, 13.86], [3.44, 4.99, 15.41], [-6.25, 7.8, 15.41], [0.0, 0.0, 16.04], [2.81, 2.81, 16.04], [-9.06, 6.25, 16.66], [0.63, 3.44, 16.66], [3.44, 3.44, 18.22], [-6.25, 6.25, 18.22], [0.0, 2.81, 18.84], [-8.43, 5.62, 18.84], [2.18, 2.18, 19.47], [0.63, 4.99, 19.47], [3.44, 4.99, 21.03], [-6.25, 7.8, 21.03], [0.0, 0.0, 21.65], [2.81, 2.81, 21.65], [-9.06, 6.25, 22.28], [0.63, 3.44, 22.28], [3.44, 3.44, 23.81], [-6.22, 6.24, 23.83], [0.01, 2.78, 24.49], [-8.39, 5.63, 24.41], [2.19, 2.17, 25.09], [0.62, 4.97, 25.18], [3.52, 4.86, 26.52], [-6.28, 7.77, 26.61], [-5.5, 10.97, 27.09], [-8.44, 8.36, 27.31], [-8.94, 6.21, 27.81], [1.03, 3.93, 28.39], [-2.18, 3.38, 7.0], [-0.63, 0.56, 7.0], [-0.03, 8.31, 7.7], [2.85, 5.5, 7.7], [-3.44, 2.1, 8.21], [-4.99, 4.91, 8.21], [-2.18, 4.97, 9.78], [-0.62, 2.16, 9.77], [-0.01, 5.61, 10.41], [-2.79, 2.8, 10.42], [2.17, 6.25, 11.06], [-4.98, 3.44, 11.05], [-2.18, 3.44, 12.6], [-0.63, 0.63, 12.6], [0.0, 8.43, 13.23], [2.81, 5.62, 13.23], [-3.44, 2.18, 13.86], [-4.99, 4.99, 13.86], [-2.18, 4.99, 15.41], [-0.63, 2.18, 15.41], [0.0, 5.62, 16.04], [-2.81, 2.81, 16.04], [2.18, 6.25, 16.66], [-4.99, 3.44, 16.66], [-2.18, 3.44, 18.22], [-0.63, 0.63, 18.22], [0.0, 8.43, 18.84], [2.81, 5.62, 18.84], [-3.44, 2.18, 19.47], [-4.99, 4.99, 19.47], [-2.18, 4.99, 21.03], [-0.63, 2.18, 21.03], [0.0, 5.62, 21.65], [-2.81, 2.81, 21.65], [2.18, 6.25, 22.28], [-4.99, 3.44, 22.28], [-2.19, 3.4, 23.86], [-0.64, 0.64, 23.79], [-0.03, 8.44, 24.5], [2.79, 5.61, 24.45], [-3.47, 2.14, 25.2], [-4.97, 4.98, 25.15], [-2.07, 4.8, 26.56], [-0.61, 1.94, 26.69], [-0.09, 5.7, 27.35], [-2.7, 2.63, 27.42], [1.47, 6.85, 28.54], [-4.51, 3.9, 28.4], [-1.56, 2.14, 41.03], [1.03, 1.36, 40.57], [4.78, 5.12, 39.39], [-1.6, 2.1, 38.55], [1.01, 1.35, 37.69], [4.75, 5.08, 36.68], [-1.63, 2.06, 35.76], [0.99, 1.32, 34.82], [4.78, 5.03, 34.04], [-1.69, 2.13, 33.03], [0.88, 1.4, 32.12], [4.69, 5.07, 31.42], [-1.73, 2.19, 30.41], [0.38, 1.69, 28.98], [-4.93, 5.51, 41.03], [-2.34, 4.73, 40.57], [-4.21, 2.87, 39.39], [-4.97, 5.47, 38.55], [-2.36, 4.72, 37.69], [-4.24, 2.83, 36.68], [-5.0, 5.44, 35.76], [-2.38, 4.69, 34.82], [-4.36, 2.86, 33.76], [-5.1, 5.38, 32.93], [-2.44, 4.62, 32.0], [-4.28, 2.79, 30.78], [-5.42, 5.6, 30.28], [-2.24, 4.79, 28.98], [-0.44, 6.63, 41.03], [2.15, 5.86, 40.57], [0.29, 3.99, 39.39], [-0.48, 6.59, 38.55], [2.14, 5.84, 37.69], [0.26, 3.96, 36.68], [-0.51, 6.56, 35.76], [2.11, 5.81, 34.82], [0.2, 4.03, 33.86], [-0.56, 6.59, 32.93], [2.08, 5.85, 32.1], [0.23, 4.06, 31.0], [-0.65, 6.61, 30.23], [3.21, 5.32, 28.82], [2.93, 3.26, 41.03], [-5.71, 8.1, 40.57], [-7.58, 6.24, 39.39], [2.89, 3.22, 38.55], [-5.73, 8.09, 37.69], [-7.61, 6.2, 36.68], [2.86, 3.19, 35.76], [-5.75, 8.06, 34.82], [-7.7, 6.12, 33.84], [2.81, 3.16, 33.0], [-5.86, 7.97, 32.04], [-7.87, 6.13, 30.96], [2.73, 3.01, 30.36], [-6.05, 7.97, 29.01], [-3.81, 10.0, 41.03], [-6.84, 3.61, 40.57], [-3.08, 7.36, 39.39], [-3.85, 9.96, 38.55], [-6.85, 3.6, 37.69], [-3.11, 7.33, 36.68], [-3.88, 9.93, 35.76], [-6.88, 3.56, 34.82], [-3.15, 7.24, 33.88], [-3.88, 9.82, 32.95], [-1.29, 9.07, 31.89], [-3.2, 7.13, 30.97], [-3.59, 9.57, 30.24], [-1.21, 9.02, 28.84]], "largest_force_eV_per_A": 0.079}, "notes_on_the_results": {"warnings": ["The Fermi level has reached r²SCAN's own conduction band, whose carriers hold it back, so the barriers are less sure. The edges are read just behind the relaxed atoms.", "The joined cell has rearranged, moving an atom of S in RuS₂ by 2.0 Å and an atom of Sc in ScPt by 1.3 Å, and another search could end elsewhere.", "The crystals have begun to react or mix, and the values include that. These atoms have lost at least half of their shortest bonds to their own crystal, and are bonded to the other: 1 S of RuS₂ (from Ru to Pt)."]}, "run_times": ["structure search with the learned potential PET-MAD and D3 (214 atoms): 624 s on 16 vCPUs (AMD EPYC).", "r²SCAN+rVV10 potentials and edges of a bulk crystal in our DFT code (12 atoms): 5 s on 16 vCPUs (AMD EPYC).", "HSE06 band edges of a bulk crystal in our DFT code (12 atoms): 9 s on 16 vCPUs (AMD EPYC).", "r²SCAN+rVV10 relaxation of a slab in our DFT code, 5 runs (70 to 214 atoms): 117 to 1,166 s each on 16 vCPUs (Intel Xeon).", "r²SCAN+rVV10 single point of a slab in our DFT code, 2 runs (214 atoms): 399 to 464 s each on 60 vCPUs (Intel Xeon).", "r²SCAN+rVV10 single point of a slab in our DFT code, 3 runs (70 to 144 atoms): 58 to 242 s each on 16 vCPUs (AMD EPYC, Intel Xeon)."]}